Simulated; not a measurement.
{"property": "nucleation of a metal on a surface: a small cluster, flat against heaped", "metal": "Al", "atoms": 6, "substrate": "bare β-Mo₂N(001)", "series": ["Al clusters on bare β-Mo₂N(001), by the number of atoms", "Clusters of 6 atoms on bare β-Mo₂N(001), by the metal", "Clusters of 6 Al atoms, by the substrate"], "slab": "The slab was cut from the bulk crystal, with 4 atomic layers. The lowest 2 are held at the bulk's places. Its cell has 96 atoms. In r²SCAN+rVV10 this slab is slightly lower with weak magnetic moments, which may be an artefact of the functional.", "method": "Plane-wave PAW DFT, with a dipole correction, a 3×3 k-mesh and 0.15 eV of Gaussian smearing, from which the energies are extrapolated to none. PBEsol (cutoff 510 eV) chose the structures. r²SCAN+rVV10 (510 eV) and RPBE (510 eV) relaxed those again wherever they give a value, with no wider search. All are on r²SCAN+rVV10's lattice. In the DFT code each final energy had a search for lower electronic states with collinear spins, which doesn't try every magnetic order. There is no spin–orbit, zero-point or thermal term, and no vibrations were calculated. The free atom is in each method's lowest state, which needn't be the real atom's.", "search": "The learned potentials PET-MAD-S v1.6.0 and PET-OMat-S v1.0.0 (with D3) and a third one relaxed 490 random, grown and altered starts, and any that split or came within 4.3 Å of its periodic image was dropped. PBEsol at 450 eV on a 2×2 k-mesh shifted off Γ began to relax 22 of their low structures, and went on with 6, of which 4 had the full settings. A potential also chose some of the relaxations' steps, but every structure here ends on DFT's own forces (at most 0.06 eV/Å, or 0.08 in the other relaxed methods).", "definitions": "A cluster is heaped if an atom sits on top of others, or stands over 1.2 Å above one and clearly further from the slab, so an upright one counts. Any other is called flat, and can be tilted, puckered or even three-dimensional. Either may be a saddle. One under which a bond of the slab has parted counts apart, as reacted. Reactions, alloying and defects weren't searched for. But for their difference, the energies are of the lower of flat and heaped, and a positive binding is a gain.", "known_errors": "This method missed our own marks against measurements. In r²SCAN+rVV10, dimers' binding on metals had a median error of 47% (0.09 eV; always guessing the measured median gives 34%), too strong in 6 of 14, with the right sign in 10 of 11 changes over 0.1 eV. Lone atoms' binding, nearly all on metals, had a median error of 26% (0.53 eV; always guessing the measured median gives 15%), too strong in 21 of 26, with the right sign in 48 of 62 changes over 0.1 eV. Whether the flat cluster of six is the lower gave the observed wetting in 50 of 59 pairs, and wrongly said 'wets' in 9 and 'does not wet' in 0, while guessing that metals alone are wetted gets 50. No nitride, silica or passivated face was among these. A search of twice the effort from another seed, on 25 random pairs of this sort, ended over 0.1 eV lower for 8 of 129 structures and as much higher for 1 (by at most 1.2 eV, or 11% of that one's binding against free atoms). It found 6 forms that the first hadn't, and missed 3. With a denser mesh (and a metal one layer thicker) or a wider sheet, the binding per atom of 12 clusters of four against free atoms moved by at most 0.09 eV (2%). Heaped less flat moved by at most 0.11 eV (10% of its mean size), but for one case whose new search missed the lowest heap, by 2.0 eV.", "doubts": ["Some of these results are doubtful; see the notes after them."], "energies_eV": {"heaped less flat, for the whole cluster (positive if flat is lower)": {"PBEsol": 0.91, "r²SCAN+rVV10": 0.92, "RPBE": 0.44}, "binding per atom, against lone adatoms": {"PBEsol": 0.18, "r²SCAN+rVV10": 0.23, "RPBE": 0.22}, "binding of the last atom, against a lone adatom": {"PBEsol": 0.09, "r²SCAN+rVV10": 0.21, "RPBE": 0.2}, "energy per atom over the bulk metal": {"PBEsol": -0.53, "r²SCAN+rVV10": -0.56, "RPBE": -0.28}, "binding per atom, against free atoms": {"PBEsol": 4.34, "r²SCAN+rVV10": 4.3, "RPBE": 3.44}, "binding against two clusters, of 4 and 2 atoms": {"PBEsol": 0.4, "r²SCAN+rVV10": 0.38, "RPBE": 0.38}, "binding against two clusters, of 3 and 3 atoms": {"PBEsol": 0.2, "r²SCAN+rVV10": 0.14, "RPBE": 0.21}}, "agreement_on_the_sign": {"heaped less flat, for the whole cluster (positive if flat is lower)": "all 3 methods agree", "binding per atom, against lone adatoms": "all 3 methods agree"}, "structures_in_PBEsol": {"surface_cell_ang": [[12.01, 0.0], [0.0, 12.01]], "flat": {"shape": "planar", "raised_atoms": 0, "distances_between_neighbours_ang": [2.91, 2.91, 2.92, 2.92, 2.96, 2.96], "each_atom's_nearest_in_the_slab_ang": ["Mo 2.62, Mo 2.65, Mo 2.66, Mo 2.68", "N 1.94", "Mo 2.63, Mo 2.63, Mo 2.64, Mo 2.77", "Mo 2.63, Mo 2.63, Mo 2.64, Mo 2.77", "N 1.94", "Mo 2.62, Mo 2.65, Mo 2.66"], "heights_over_the_clean_slab's_highest_atom_but_H_ang": [1.32, 1.54, 1.32, 1.32, 1.54, 1.32], "largest_move_of_a_slab_atom_but_H_ang": 0.41, "bader_charge_e": 3.63, "atoms'_Hirshfeld_moments_muB": [0.0, 0.0, 0.0, 0.0, 0.0, 0.0], "moment_of_the_cell_muB": 0.0, "work_function_eV": 3.97, "binding_within_the_cluster_lifted_off_and_frozen_eV": 9.55, "binding_of_that_frozen_cluster_to_the_slab_eV": 16.49, "distance_to_its_periodic_image_ang": 4.3, "atoms_from_its_middle_ang": ["Al 1.49 -4.43 -0.07", "Al 1.53 -1.51 0.14", "Al 1.42 1.39 -0.07", "Al -1.42 -1.39 -0.07", "Al -1.53 1.51 0.14", "Al -1.49 4.43 -0.07"], "nearest_slab_atoms_ang": ["N 1.54 -1.50 -1.80", "N -1.54 1.50 -1.80", "Mo 0.14 3.09 -1.62", "Mo -0.14 -3.09 -1.62", "Mo 3.10 0.11 -1.63", "Mo -3.10 -0.11 -1.63", "Mo 0.00 0.00 -1.81", "Mo -3.01 5.92 -1.65", "Mo 3.01 -5.92 -1.65", "Mo -3.00 3.01 -1.74", "Mo 3.00 -3.01 -1.74", "Mo 0.00 -6.01 -1.64", "Mo 3.01 2.97 -1.69", "Mo -3.01 -2.97 -1.69", "N 1.63 -7.47 -1.47", "N -1.63 7.47 -1.47", "N 4.58 -4.52 -1.43", "N -4.58 4.52 -1.43", "Mo 1.49 -4.50 -3.46", "Mo -1.49 4.50 -3.46"]}, "heaped": {"shape": "three-dimensional", "raised_atoms": 1, "distances_between_neighbours_ang": [2.62, 2.63, 2.65, 2.67, 2.84, 2.96, 2.96, 3.0, 3.02], "each_atom's_nearest_in_the_slab_ang": ["Mo 2.70, Mo 2.72, Mo 2.73, Mo 2.80", "N 1.97", "N 1.96", "Mo 2.63, Mo 2.65, Mo 2.65, Mo 2.70", "Mo 3.50", "Mo 2.71, Mo 2.72, Mo 2.72, Mo 2.77"], "heights_over_the_clean_slab's_highest_atom_but_H_ang": [1.45, 1.62, 1.59, 1.32, 3.11, 1.43], "largest_move_of_a_slab_atom_but_H_ang": 0.36, "bader_charge_e": 2.76, "atoms'_Hirshfeld_moments_muB": [0.0, 0.0, 0.0, 0.0, 0.0, 0.0], "moment_of_the_cell_muB": 0.0, "work_function_eV": 4.23, "binding_within_the_cluster_lifted_off_and_frozen_eV": 11.24, "binding_of_that_frozen_cluster_to_the_slab_eV": 13.89, "distance_to_its_periodic_image_ang": 6.2, "atoms_from_its_middle_ang": ["Al -1.68 -0.70 -0.31", "Al -1.79 2.30 -0.13", "Al 1.28 -0.84 -0.16", "Al 1.26 -3.67 -0.43", "Al -0.23 0.73 1.36", "Al 1.16 2.18 -0.32"], "nearest_slab_atoms_ang": ["N 1.28 -0.76 -2.12", "N -1.78 2.25 -2.10", "Mo -0.41 -2.38 -2.00", "Mo 2.73 -5.21 -2.01", "Mo 2.75 -2.26 -2.10", "Mo -0.21 -5.23 -2.07", "Mo -0.18 3.80 -2.02", "Mo -0.25 0.73 -2.14", "Mo -3.32 0.64 -2.01", "Mo 2.84 0.85 -2.00", "Mo 2.72 3.70 -2.04", "Mo -3.24 -2.22 -2.05", "Mo -3.25 3.74 -2.09", "N 4.33 -3.80 -1.81", "N 1.29 -6.75 -1.81", "Mo 1.22 -3.80 -3.82"]}}, "lone_adatom": {"binding_against_the_free_atom_eV": {"PBEsol": 4.16, "r²SCAN+rVV10": 4.07, "RPBE": 3.22}, "in_PBEsol": {"each_atom's_nearest_in_the_slab_ang": ["Mo 2.63, Mo 2.63, Mo 2.64, Mo 2.64"], "heights_over_the_clean_slab's_highest_atom_but_H_ang": [1.29], "largest_move_of_a_slab_atom_but_H_ang": 0.09, "bader_charge_e": 0.63, "atoms'_Hirshfeld_moments_muB": [0.0], "moment_of_the_cell_muB": 0.0, "work_function_eV": 4.05}}, "free_atom's_unpaired_electrons": {"PBEsol": 1.0, "r²SCAN+rVV10": 1.0, "RPBE": 1.0}, "bulk_metal_cohesive_energy_eV": {"PBEsol": 3.81, "r²SCAN+rVV10": 3.74, "RPBE": 3.16}, "clean_slab_in_PBEsol": {"work_function_eV": 3.91}, "other_runs": "Those of the lone adatom, the clean slab and the other references are in this pair's record of two atoms, and each smaller cluster's in its own.", "notes_on_the_results": {"doubts": ["The clean slab is magnetic in r²SCAN+rVV10, which may be an artefact, and the energies there include whatever of that magnetism the metal quenches."]}, "run_times": ["relaxations with a learned potential, and not DFT, 5 runs (102 atoms): 1 to 19 s each on one shared H100.", "search for a cluster's structures on the learned potential PET-MAD-S v1.6.0 (102 atoms): 394 s on 8 vCPUs (Intel Xeon).", "search for a cluster's structures on the learned potential PET-OMat-S v1.0.0 (102 atoms): 303 s on 8 vCPUs (AMD EPYC).", "PBEsol points of a first look at a cluster, in the DFT code, 10 runs (102 atoms): 70 to 211 s each on 8 vCPUs (AMD EPYC, Intel Xeon).", "PBEsol points of a first look at a cluster (first steps chosen on PET-OMat-S v1.0.0, corrected to them), in the DFT code, 4 runs (102 atoms): 114 to 264 s each on 8 vCPUs (AMD EPYC 9755, Intel Xeon).", "PBEsol points of a first look at a cluster (first steps chosen on PET-MAD-S v1.6.0, corrected to them), in the DFT code, 8 runs (102 atoms): 98 to 433 s each on 8 vCPUs (AMD EPYC, AMD EPYC 9755, Intel Xeon).", "PBEsol points that relax a cluster (first steps chosen on PET-OMat-S v1.0.0, corrected to them), in the DFT code, 2 runs (102 atoms): 90 to 111 s each on 8 vCPUs (AMD EPYC, AMD EPYC 9755).", "PBEsol points that relax a cluster (first steps chosen on PET-MAD-S v1.6.0, corrected to them), in the DFT code, 3 runs (102 atoms): 104 to 171 s each on 8 vCPUs (AMD EPYC, AMD EPYC 9755).", "PBEsol points that relax a cluster, in the DFT code (102 atoms): 170 s on 8 vCPUs (AMD EPYC 9755).", "PBEsol points that relax a cluster, with the search for lower states (first steps chosen on PET-OMat-S v1.0.0, corrected to them), in the DFT code, 2 runs (102 atoms): 414 to 465 s each on 32 vCPUs (AMD EPYC).", "PBEsol points that relax a cluster, with the search for lower states (first steps chosen on PET-MAD-S v1.6.0, corrected to them), in the DFT code, 2 runs (102 atoms): 554 to 634 s each on 32 vCPUs (Intel Xeon).", "r²SCAN+rVV10 points that relax a cluster, with the search for lower states (first steps chosen on PET-OMat-S v1.0.0, corrected to them), in the DFT code (102 atoms): 801 s on 32 vCPUs (AMD EPYC).", "RPBE points that relax a cluster, with the search for lower states (first steps chosen on PET-OMat-S v1.0.0, corrected to them), in the DFT code (102 atoms): 703 s on 32 vCPUs (Intel Xeon).", "PBEsol single points of a cluster lifted off its slab, with the search for lower states, in the DFT code, 2 runs (6 atoms): 56 to 80 s each on 8 vCPUs (AMD EPYC 9755).", "r²SCAN+rVV10 points that relax a cluster, with the search for lower states (first steps chosen on PET-MAD-S v1.6.0, corrected to them), in the DFT code (102 atoms): 1,280 s on 32 vCPUs (AMD EPYC).", "RPBE points that relax a cluster, with the search for lower states (first steps chosen on PET-MAD-S v1.6.0, corrected to them), in the DFT code (102 atoms): 636 s on 32 vCPUs (AMD EPYC)."]}